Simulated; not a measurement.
{"formula": "NbMoPt6", "space_group": "Pmm2", "property": "plasma frequency and Fermi velocity", "method": {"name": "r²SCAN", "program": "The DFT code and BoltzTraP2 26.3.1", "known_error": "In our tests on 28 metals, its plasma frequencies missed the measured ones by 13% in the median and were mostly too high, most of all in the magnets Fe and FeSn, at 1.7 and 2.6 times the measured."}, "notes": ["BoltzTraP2 interpolated the bands from 686 irreducible k-points. The sums over the Fermi surface are at 300 K, without spin–orbit coupling. The plasma frequency is Drude's, unscreened. All electrons are taken to have one mean free path λ, which isn't calculated. Correlations that make electrons heavier are left out."], "values": {"plasma_frequency_eV": 3.31, "rms_fermi_velocity_1e5_m_per_s": 3.43, "resistivity_times_mean_free_path_1e-16_ohm_m2": 17.2, "lowest_plasma_frequency_eV": 1.98, "highest_plasma_frequency_eV": 4.4, "resistivity_times_mean_free_path_along_best_axis_1e-16_ohm_m2": 10.1, "resistivity_times_mean_free_path_along_worst_axis_1e-16_ohm_m2": 49.4}, "structure": {"cell": {"a": 4.58, "b": 5.526, "c": 4.874}, "sites": [["Nb", "1a", 0, 0, 0], ["Mo", "1d", 0.5, 0.5, 0.3186], ["Pt", "1b", 0, 0.5, 0.0118], ["Pt", "1c", 0.5, 0, 0.3166], ["Pt", "2g", 0, 0.2533, 0.4967], ["Pt", "2h", 0.5, 0.2525, 0.8227]], "relaxed_in": "r²SCAN", "starting_structure": "a guess, made by putting other elements into another crystal's structure, and relaxing or resizing it with learned potentials"}, "ground_state": {"method": "r²SCAN", "program": "dft", "energy_above_hull_meV_per_atom": 11, "magnetic_order": "none"}, "notes_on_the_results": {"notes": ["The plasma frequency is 4.40 eV along b, 3.11 along a and 1.98 along c, with a root mean square of 3.31. On their own k-mesh, these sums have 0.55 states per eV and atom at the Fermi level.", "The resistivity times λ is 10.1 × 10⁻¹⁶ Ω m² along b, 18.1 along a and 49.4 along c, with a harmonic mean of 17.2."]}, "run_times": {"this_property": ["r²SCAN single point with band energies (8 atoms, 360 k-points, bands at 112 k-points): 36 s on 4 vCPUs (AMD EPYC).", "r²SCAN single point with band energies, 4 runs (8 atoms, 360 k-points): from 18 s (bands at 288 k-points) to 23 s (bands at 686 k-points) on 16 vCPUs, summing to 81 s.", "BoltzTraP2, band interpolation and Boltzmann transport, 3 runs (8 atoms, 6 bands): from 3 s (112 irreducible k-points) to 5 s (686 irreducible k-points) on 4 vCPUs (AMD EPYC), summing to 13 s.", "Together these used 25 vCPU-minutes."]}}